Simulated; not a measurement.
{"formula": "Fr2AgF6", "space_group": "I4/mmm", "property": "relaxed structure and formation energy", "method": {"name": "r²SCAN", "program": "dft", "known_error": "On oxides and halides in our tests, it missed measured formation enthalpies by 0.07 eV per atom and volumes by 1% on average."}, "notes": ["A learned potential took the relaxation's first steps, and DFT finished it. No distortion of lower symmetry was looked for, except any that an order of spins or orbitals brings, so the crystal may be unstable against one.", "The values with spin–orbit coupling rest on a further run, with no atom moved and the spins started along c. All the others leave it out.", "The hull is built from a list of measured and predicted phases of these elements, in the same method. Most of those were relaxed by a learned potential and then loosely by DFT, which in a few left the potential's cell as it was.", "A label such as F1 counts that element's sites, in the structure's order.", "The formation energy is relative to bcc Fr (a calculated form, as the solid has never been made), fcc Ag and F₂ molecules.", "Nearly all the compounds of Fr from which the hull is built are copies of like elements' compounds, so a missing competing phase is likelier than usual.", "Francium has no stable isotope, so this crystal is radioactive.", "Its gap is called direct or indirect in the zone of the magnetic cell, which is twice as large as the crystal's primitive cell and folds its bands.", "r²SCAN can choose the wrong magnetic order, or give one to a crystal that really has none."], "caution": "Some of these results are doubtful; see the notes after them.", "values": {"formation_energy_eV_per_atom": -1.992, "energy_above_hull_meV_per_atom": 0, "band_gap_eV": 0.57, "gap_is_direct": false, "least_direct_gap_eV": 0.58, "density_g_per_cm3": 5.6, "volume_Å3_per_atom": 22.01, "magnetic_order": "antiferromagnetic", "kind_of_order_is_decided_in_this_method": false, "net_moment_μB_per_formula_unit": 0.0, "formation_energy_with_spin_orbit_eV_per_atom": -1.994, "band_gap_with_spin_orbit_eV": 0.56, "dimensions_of_bonding": 3, "is_polar": false, "nearest_neighbours_Å": {"Ag–F": 1.9, "Fr–F": 3.26}, "neighbours": {"Fr": "12 F (8 at 3.26 and 4 at 3.35 Å) [distorted FrF₁₂ cuboctahedron]", "Ag": "6 F (2 at 1.90 and 4 at 2.02 Å) [AgF₆ octahedron]", "F1": "1 Ag at 1.90 Å and 4 Fr at 3.35 Å", "F2": "1 Ag at 2.02 Å and 4 Fr at 3.26 Å"}, "lowest_mixture_of_other_formulas": [{"formula": "Fr2AgF8", "space_group": "C2/m", "share_of_atoms": 0.407, "formation_energy_eV_per_atom": -1.646, "structure_is_by_analogy": true}, {"formula": "Fr3AgF6", "space_group": "P2_1/c", "share_of_atoms": 0.37, "formation_energy_eV_per_atom": -2.273, "structure_is_by_analogy": true}, {"formula": "FrAgF4", "space_group": "C2/c", "share_of_atoms": 0.222, "formation_energy_eV_per_atom": -1.901, "structure_is_by_analogy": true}], "energy_above_that_mixture_meV_per_atom": -57}, "structure": {"cell": {"a": 6.676, "c": 8.892}, "sites": [["Fr", "4d", 0, 0.5, 0.25], ["Ag", "2a", 0, 0, 0], ["F", "4e", 0, 0, 0.2134], ["F", "8h", 0.2144, 0.2144, 0]], "relaxed_in": "r²SCAN", "before_relaxation": {"source": "a guess, made by putting other elements into another crystal's structure, with its cell estimated from like compounds, by learned potentials and a fit to DFT's volumes", "space_group": "Fm-3m", "cell": {"a": 9.199}, "sites": [["Fr", "8c", 0.25, 0.25, 0.25], ["Ag", "4a", 0, 0, 0], ["F", "24e", 0.22, 0, 0]]}}, "notes_on_the_results": {"notes": ["The crystal's relaxation began in space group Fm-3m with 9 atoms in the primitive cell, and didn't keep that symmetry.", "No other structure of this formula was found to lie lower.", "The magnetic order is undecided, since the lowest states are too close to rank with confidence.", "The starting structure's symmetry leaves electrons in a partly filled degenerate level, so strains that split it were tried too, and led to this state.", "Without a U, the gap in r²SCAN of a compound with moments on an open d shell can be several times too narrow."]}, "run_times": {"relaxation_and_ground_state": ["The learned potential PET-MAD, first guess at the structure, which DFT may not use (9 atoms): 11 s on 4 vCPUs (AMD EPYC).", "r²SCAN single point, 18 runs: from 7 s (9 atoms, 5×5×5 k-mesh, light settings) to 54 s (9 atoms, 192 k-points, spin-polarised) on 4 vCPUs (Intel Xeon), summing to 7.9 min.", "r²SCAN single point, 2 runs (spin-polarised): 42 s (18 atoms, 108 k-points) and 87 s (36 atoms, 64 k-points, light settings) on 16 vCPUs (Intel Xeon).", "r²SCAN relaxation, 2 runs (9 atoms, spin-polarised): 13 s (6×6×6 k-mesh, 5 steps) and 36 s (192 k-points, 10 steps) on 16 vCPUs (AMD EPYC).", "r²SCAN single point with band energies, 3 runs (18 atoms, spin-polarised): from 20 s (32 k-points, bands at 12 k-points) to 92 s (108 k-points, bands at 79 k-points) on 16 vCPUs (Intel Xeon), summing to 2.6 min.", "r²SCAN+SOC single point with band energies (18 atoms, 32 k-points, bands at 12 k-points): 3.1 min on 16 vCPUs (Intel Xeon).", "Together these used 2.9 vCPU-hours."]}}